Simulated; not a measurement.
{"formula": "CsCmW2O8", "space_group": "C2/c", "property": "magnetic ground state among collinear orders", "method": {"name": "r²SCAN", "program": "dft", "known_error": "On compounds of Ce, Yb and the actinides in our tests, it told rightly whether a magnet has a net moment or is an antiferromagnet in 29 of 41, and gave moments to 30 of 43 that have no magnetic order."}, "notes": ["The moments are spins alone, and a site's is that within a sphere whose radius is about 0.4 of its atom's shortest bond.", "The values with spin–orbit coupling rest on a further run, with no atom moved and the spins started along c. All the others leave it out.", "Rough estimates, from structures that learned potentials relaxed, put some other structures of this formula higher, and DFT didn't calculate them.", "Nearly all the compounds of Cm from which the hull is built are copies of like elements' compounds, so a missing competing phase is likelier than usual.", "In a wide-gap oxide of Ti, V, Nb, Ta, Mo or W, the gap in r²SCAN is typically 0 to 15% below the measured edge of absorption, by our tests.", "With spin–orbit coupling a gap in r²SCAN is usually too narrow, so it needn't be nearer the real one than the gap without."], "caution": "Some of these results are doubtful; see the notes after them.", "values": {"magnetic_order": "antiferromagnetic", "kind_of_order_is_decided_in_this_method": true, "net_moment_μB_per_formula_unit": 0.0, "site_moments_μB": {"Cm": [6.45, -6.45]}, "with_spin_orbit": {"sizes_of_spin_moments_μB": {"Cm": 6.27}}, "without_it_on_the_same_k_points": {"sizes_of_spin_moments_μB": {"Cm": 6.45}}, "list_of_orders": [{"order": "spins opposed in all of the Cm–Cm pairs at 4.18 Å and none at 6.21 Å", "energy_meV_per_magnetic_atom": -1.8}, {"order": "spins opposed in all of the Cm–Cm pairs at 4.18 Å and half at 6.21 Å", "energy_meV_per_magnetic_atom": -1.7}, {"order": "the ground state's order (spins opposed in all of the Cm–Cm pairs at 4.18 Å and all at 6.21 Å)", "energy_meV_per_magnetic_atom": -1.7}, {"order": "spins opposed in half of the Cm–Cm pairs at 4.18 Å and all at 6.21 Å", "energy_meV_per_magnetic_atom": -0.9}, {"order": "parallel spins", "energy_meV_per_magnetic_atom": 0}]}, "structure": {"cell": {"a": 10.857, "b": 10.76, "c": 7.683, "beta": 130.32}, "sites": [["Cs", "4e", 0, 0.1959, 0.25], ["Cm", "4e", 0, 0.7735, 0.25], ["W", "8f", 0.1908, 0.4974, 0.7275], ["O", "8f", 0.0235, 0.3949, 0.9721], ["O", "8f", 0.1367, 0.0765, 0.7019], ["O", "8f", 0.1842, 0.4341, 0.4312], ["O", "8f", 0.2298, 0.1554, 0.1368]], "relaxed_in": "r²SCAN", "starting_structure": "a guess, made by putting other elements into another crystal's structure, with its cell estimated from like compounds, by learned potentials and a fit to DFT's volumes"}, "ground_state": {"method": "r²SCAN", "program": "dft", "energy_above_hull_meV_per_atom": 0}, "notes_on_the_results": {"notes": ["By their coarse meshes of k-points, the list's energies can be several meV off.", "Spins are opposed in all of the Cm–Cm pairs at 4.18 Å. The spins form alternating (110) layers, 3.0 to 3.6 Å apart.", "This is the lowest state found from nine collinear starts. The list's distances and energies, per Cm, are from rougher runs with fewer k-points, on the structure relaxed from parallel spins. With the full k-points, and relaxed only where that promised a gain, this state lies 1.7 meV per Cm below parallel spins. Relaxing this order promised next to no gain, so its structure is the one to which the parallel start relaxed. The order that is lowest in the list has no final run to set against this one, so the pattern of the opposed spins is in doubt. The list leaves out further states, from −0.9 up."]}}